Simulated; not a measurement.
{"formula": "FrSbF6", "space_group": "R-3", "property": "Bader charges", "method": {"name": "r²SCAN, with Bader's analysis of the density", "program": "our DFT code", "known_error": "In our tests on over 100 crystals, our DFT code's and VASP's mean charges of an element differed by 0.01 e in the median, and by about 0.3 e at most, in perchlorates, where our DFT code's match a calculation with all the electrons."}, "notes": ["A Bader charge is not an oxidation state: in a salt it's usually smaller, and in an alloy it also counts how the atoms share the space.", "Our own script averages the atoms' charges, and gives any maximum of the density on a bond between two like atoms of a non-metal or metalloid to those atoms.", "The values leave out spin–orbit coupling.", "The remaining notes are on the crystal's structure and ground state.", "Nearly all the compounds of Fr from which the hull is built are copies of like elements' compounds, so a missing competing phase is likelier than usual.", "The gap of a halide in r²SCAN is typically 25 to 35% too narrow, by our tests.", "With spin–orbit coupling a gap in r²SCAN is usually too narrow, so it needn't be nearer the real one than the gap without."], "structure": {"cell": {"a": 7.986, "c": 8.267}, "sites": [["Fr", "3a", 0, 0, 0], ["Sb", "3b", 0, 0, 0.5], ["F", "18f", 0.0484, 0.2121, 0.6344]], "relaxed_in": "r²SCAN", "starting_structure": "a guess, made by putting other elements into another crystal's structure, with its cell estimated from like compounds, by learned potentials and a fit to DFT's volumes"}, "values": {"mean_charges_e": {"Fr": 0.98, "Sb": 3.4, "F": -0.73}, "mean_basin_volumes_Å3": {"Fr": 40.6, "Sb": 8.2, "F": 17.1}}, "ground_state": {"method": "r²SCAN", "program": "our DFT code", "energy_above_hull_meV_per_atom": 0, "magnetic_order": "none"}, "run_times": {"this_property": ["Our DFT code, r²SCAN single point with Bader charges (8 atoms, 275 k-points): 9 s on 4 vCPUs (AMD EPYC)."]}}